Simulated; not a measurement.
{"subject": "Diffusion of the Sc interstitial along the coincidence interface of Al3Sc(111) with N-terminated wurtzite AlN(000-1)", "series": ["Interstitials diffusing along the coincidence interface of Al3Sc(111) with N-terminated wurtzite AlN(000-1), in which the moving element changes", "Diffusion of the Sc interstitial along interfaces of Al3Sc (L12), in which the liner or cap changes"], "method": "Plane-wave PAW r²SCAN, at a cutoff of 510 eV, with no spin–orbit coupling, zero-point energy, tunnelling or entropy. The periodic cell has 212 sites and one defect, 11.6 Å from its images. Its size is fixed, as are the atoms at its second interface, 16.5 Å away through the Al3Sc and 10.2 Å on the other side. The perfect crystal's cell has 108 sites, and meshes that are about as dense. A learned potential proposed the defect's forms and the hops between them, some of several atoms at once, from 4.5 Å into the Al3Sc, where heights are negative, to 1.0 Å beyond the interface. An optimiser of ours then relaxed on r²SCAN's forces the forms that might be lowest, and the forms and saddles of the lowest routes, aiming at 0.03 eV/Å, on 4 k-points and with a Gaussian smearing of 0.25 eV. Those runs had no spin. Hops in which atoms pass from site to site in a ring round the cell, or that take an antisite about half its width from the rest of the defect, were left out. Each relaxed hop was traced from end to end, in steps that move no atom by more than about 1 Å, so a short one may have no points but its ends and its top. No frequencies were calculated. Each energy is a single point on 20 k-points, with a search for lower electronic states, extrapolated from a smearing of 0.15 eV. There the program solves a few k-points and interpolates to the rest, and the search's trials take a coarser mesh. The other methods are such single points on r²SCAN's deciding structures, on 20 k-points, scaled to their own volume of Al3Sc: PBEsol (480 eV, lengths × 0.9961) and RPBE (480 eV, lengths × 1.0128). Lengths, charges and moments are r²SCAN's. A route is a chain of hops that carries the defect on without end, at least partly along the named direction, and its migration barrier is its highest point over that defect's lowest form. Forms with Sc on the other element's site, beside an extra atom of that, were sought too, and a barrier counts from one if it's lowest. Hops to them weren't sought systematically, though any that turned up count, and that atom wasn't followed away. The clean interface has the crystal's composition, and a strongly bound defect may mean that a real one doesn't. Each migration barrier counts from the lowest state in its own cell, so where the interface binds the mover it can have a higher one than the crystal and still carry more.", "known_errors": "In random cases without a gap, a second search, twice as hard and on another potential, changed the easiest direction's value by 0.03 eV on average (2% of the mean value), and by over 0.1 eV in 4 of 32, and the other direction's by 0.02 eV on average (1% of the mean value), and by over 0.1 eV in 3 of 32. In tests, mostly of metals' grain boundaries, a new search in a cell of about twice the area changed the easiest direction's value by 0.15 eV on average (8% of the mean value), and by over 0.1 eV in 7 of 12, and the other direction's by 0.13 eV on average (6% of the mean value), and by over 0.1 eV in 3 of 11. One ordered boundary or interface at 0 K isn't a real one, which is more disordered and has many routes.", "lab_check": "This sort missed its lab check, of activation energies along wires' interfaces. Differences between liners or caps were off by 0.39 eV, or 128% of their measured size. Real liners and caps are often amorphous, and ours are crystals.", "clean_interface": {"method": "r²SCAN", "surface_cells_of_wire_and_partner": [4, 13], "angle_between_their_shortest_lattice_vectors_deg": 13.9, "wire_strain_percent": 0, "partner_principal_strains_percent": [3.2, 3.2], "wire_thickness_A": 16.5, "partner_thickness_A": 10.2, "wire_atoms_in_a_full_layer": 16, "wire_atoms_added_at_the_interface": 12, "wires_outer_layers": [{"atoms": 13, "spacing_from_the_partners_first_layer_A": 1.99}], "pairs_across_the_interface": {"Al-Al": {"shortest_A": 2.93}, "Al-N": {"shortest_A": 1.93, "within_2.3_A": {"pairs_per_nm2": 7.8, "mean_A": 1.95}}, "Sc-Al": {"shortest_A": 3.04, "within_3.49_A": {"pairs_per_nm2": 10.4, "mean_A": 3.22}}, "Sc-N": {"shortest_A": 2.09, "within_2.89_A": {"pairs_per_nm2": 3.5, "mean_A": 2.11}}}, "work_of_separation_J_m2": 3.52, "parted_face": "The faces keep the interface's own arrangement or number of atoms, so they aren't both perfect.", "work_of_adhesion_against_a_perfect_face_J_m2": 3.15, "work_of_parting_one_layer_within_the_wire_J_m2": 1.97, "found_by": "learned potentials' searches over translations and the number of the wire's formula units, with the lowest forms relaxed in r²SCAN. The orientation and termination were chosen, and the interface was kept sharp.", "antisites": "Unlike atoms of the wire have changed places beside the clean interface, so some may lie on the other element's sites. Sites here are named by their atoms in the clean cell. So a guest or vacancy in such an atom's place is really on the other sublattice, and its binding includes that antisite's removal, while the other element in its place restores the crystal's order."}, "doubts": ["Some of these results are doubtful; see the notes after them."], "in_the_perfect_crystal": [{"defect": "the Sc interstitial", "searched": {"PET-MAD": {"starts": 156, "forms": 12, "paths": 297}, "r²SCAN": {"forms": 9, "paths": 2, "further_tops_looked_at": 6}}, "forms": [{"form": "A", "antisites": ["Sc on Al"], "atoms_between_sites": ["Al", "Al"], "Sc_atom_farthest_off_a_site": {"neighbours_A": {"Al": [2.83, 2.94, 2.94, 2.95, 2.95, 2.96, 2.96, 2.96, 2.97], "Sc": [3.01, 3.01, 3.02, 3.02]}, "next_atom_beyond_those_A": 4.12, "Voronoi_volume_A3": 17.9, "from_the_nearest_Sc_site_A": 2.89}, "host_atoms_well_off_their_sites": 2, "over_the_lowest_form_eV": {"r²SCAN": 0.0}}, {"form": "B", "antisites": ["Sc on Al"], "atoms_between_sites": ["Al"], "Sc_atom_farthest_off_a_site": {"neighbours_A": {"Al": [2.92, 2.92, 2.92, 2.92, 2.92, 2.92, 2.92, 2.92], "Sc": [3.0, 3.01, 3.01, 3.01]}, "next_atom_beyond_those_A": 3.55, "Voronoi_volume_A3": 18.0, "from_the_nearest_Sc_site_A": 2.89}, "host_atoms_well_off_their_sites": 2, "over_the_lowest_form_eV": {"r²SCAN": 0.13}}, {"form": "C", "atoms_between_sites": ["Sc"], "Sc_atom_farthest_off_a_site": {"neighbours_A": {"Al": [2.58, 2.58, 2.58, 2.58, 2.59, 2.59]}, "next_atom_beyond_those_A": 3.45, "Voronoi_volume_A3": 16.3, "from_the_nearest_Sc_site_A": 3.54}, "host_atoms_well_off_their_sites": 1, "over_the_lowest_form_eV": {"r²SCAN": 0.26}}, {"form": "D", "antisites": ["Sc on Al"], "atoms_between_sites": ["Al", "Al"], "Sc_atom_farthest_off_a_site": {"neighbours_A": {"Al": [2.89, 2.89, 2.89, 2.9, 2.9, 2.9, 2.93, 2.93], "Sc": [2.97, 2.97, 2.98, 2.98]}, "next_atom_beyond_those_A": 3.98, "Voronoi_volume_A3": 17.7, "from_the_nearest_Sc_site_A": 2.89}, "host_atoms_well_off_their_sites": 1, "over_the_lowest_form_eV": {"r²SCAN": 0.41}}, {"form": "E", "antisites": ["Sc on Al"], "atoms_between_sites": ["Al", "Al"], "Sc_atom_farthest_off_a_site": {"neighbours_A": {"Al": [2.87, 2.87, 2.88, 2.88, 2.91, 2.91, 2.91, 2.91], "Sc": [2.97, 2.97, 3.0, 3.09]}, "next_atom_beyond_those_A": 4.05, "Voronoi_volume_A3": 17.7, "from_the_nearest_Sc_site_A": 2.87}, "host_atoms_well_off_their_sites": 1, "over_the_lowest_form_eV": {"r²SCAN": 0.45}}, {"form": "F", "antisites": ["Sc on Al"], "atoms_between_sites": ["Al", "Al"], "Sc_atom_farthest_off_a_site": {"neighbours_A": {"Al": [2.83, 2.83, 2.88, 2.88, 2.91, 2.91, 2.91, 2.91], "Sc": [2.94, 2.94, 3.01, 3.02]}, "next_atom_beyond_those_A": 3.96, "Voronoi_volume_A3": 17.5, "from_the_nearest_Sc_site_A": 2.85}, "host_atoms_well_off_their_sites": 1, "over_the_lowest_form_eV": {"r²SCAN": 0.46}}, {"form": "G", "antisites": ["Sc on Al"], "atoms_between_sites": ["Al", "Al"], "Sc_atom_farthest_off_a_site": {"neighbours_A": {"Al": [2.8, 2.86, 2.87, 2.88, 2.89, 2.91, 2.92, 2.96], "Sc": [2.95, 2.96, 3.0, 3.07]}, "next_atom_beyond_those_A": 4.02, "Voronoi_volume_A3": 17.6, "from_the_nearest_Sc_site_A": 2.86}, "host_atoms_well_off_their_sites": 2, "over_the_lowest_form_eV": {"r²SCAN": 0.47}}, {"form": "H", "antisites": ["Sc on Al"], "atoms_between_sites": ["Al", "Al"], "Sc_atom_farthest_off_a_site": {"neighbours_A": {"Al": [2.87, 2.87, 2.9, 2.9, 2.91, 2.91, 2.91, 2.91], "Sc": [2.97, 2.97, 2.97, 2.98]}, "next_atom_beyond_those_A": 4.04, "Voronoi_volume_A3": 17.6, "from_the_nearest_Sc_site_A": 2.88}, "host_atoms_well_off_their_sites": 2, "over_the_lowest_form_eV": {"r²SCAN": 0.49}}], "main_hops": [{"hop": 1, "between_forms": ["A", "F"], "atoms_that_move_A": [["Al", 1.93], ["Al", 1.92], ["Al", 1.17], ["Al", 1.14]], "Al_at_the_top": {"neighbours_A": {"Al": [2.41, 2.45, 2.49, 2.49, 2.8], "Sc": [2.63, 2.93, 2.93]}, "next_atom_beyond_those_A": 3.27, "Voronoi_volume_A3": 14.9}, "top_over_its_two_ends_eV": {"r²SCAN": [0.66, 0.2]}, "top_over_the_lowest_form_eV": {"r²SCAN": 0.66}}, {"hop": 2, "between_forms": ["A", "C"], "atoms_that_move_A": [["Al", 2.39], ["Sc", 2.14], ["Al", 1.23]], "Al_at_the_top": {"neighbours_A": {"Al": [2.5, 2.5, 2.51, 2.51, 2.57], "Sc": [2.76]}, "next_atom_beyond_those_A": 3.42, "Voronoi_volume_A3": 16.1}, "top_over_its_two_ends_eV": {"r²SCAN": [0.8, 0.54]}, "top_over_the_lowest_form_eV": {"r²SCAN": 0.8}}], "lowest_route_in_any_direction": {"hops_in_a_repeat": 4, "repeat_A": 4.09, "highest_hop": 2, "migration_barrier_eV": {"r²SCAN": 0.8, "PBEsol": 0.82, "RPBE": 0.79}}}], "at_the_interface": [{"defect": "the Sc interstitial", "searched": {"PET-MAD": {"starts": 357, "forms": 91, "paths": 593}, "r²SCAN": {"forms": 18, "paths": 11, "further_tops_looked_at": 34}}, "forms": [{"form": "A", "antisites": ["Sc on Al"], "atoms_between_sites": ["Al", "Al", "Sc"], "Sc_atom_farthest_off_a_site": {"height_A": -1.11, "neighbours_A": {"N": [2.14]}, "next_atom_beyond_those_A": 2.77, "Voronoi_volume_A3": 19.5, "from_the_nearest_Sc_site_A": 3.1, "Bader_charge_e": 1.27}, "host_atoms_well_off_their_sites": 3, "over_the_lowest_form_eV": {"r²SCAN": 0.0}}, {"form": "B", "antisites": ["Al on Sc", "Sc on Al"], "atoms_between_sites": ["Sc"], "Sc_atom_farthest_off_a_site": {"height_A": -1.16, "neighbours_A": {"N": [2.14]}, "next_atom_beyond_those_A": 2.76, "Voronoi_volume_A3": 20.0, "from_the_nearest_Sc_site_A": 3.19, "Bader_charge_e": 1.36}, "host_atoms_well_off_their_sites": 3, "over_the_lowest_form_eV": {"r²SCAN": 0.05}}, {"form": "C", "antisites": ["Al on Sc", "Sc on Al"], "atoms_between_sites": ["Sc"], "Sc_atom_farthest_off_a_site": {"height_A": -1.15, "neighbours_A": {"N": [2.15]}, "next_atom_beyond_those_A": 2.76, "Voronoi_volume_A3": 20.1, "from_the_nearest_Sc_site_A": 3.18, "Bader_charge_e": 1.36}, "host_atoms_well_off_their_sites": 3, "over_the_lowest_form_eV": {"r²SCAN": 0.06}}, {"form": "D", "antisites": ["Sc on Al"], "atoms_between_sites": ["Al", "Al", "Sc"], "Sc_atom_farthest_off_a_site": {"height_A": -1.03, "neighbours_A": {"N": [2.07]}, "next_atom_beyond_those_A": 2.8, "Voronoi_volume_A3": 20.6, "from_the_nearest_Sc_site_A": 2.78, "Bader_charge_e": 1.41}, "host_atoms_well_off_their_sites": 3, "over_the_lowest_form_eV": {"r²SCAN": 0.6}}, {"form": "E", "antisites": ["Al on Sc", "Sc on Al", "Sc on Al"], "atoms_between_sites": ["Al", "Sc"], "Sc_atom_farthest_off_a_site": {"height_A": -0.93, "neighbours_A": {"N": [2.07]}, "next_atom_beyond_those_A": 2.85, "Voronoi_volume_A3": 18.3, "from_the_nearest_Sc_site_A": 2.86}, "host_atoms_well_off_their_sites": 5, "over_the_lowest_form_eV": {"r²SCAN": 0.86}}, {"form": "F", "atoms_between_sites": ["Al", "Al", "Al", "Sc", "Sc"], "Sc_atom_farthest_off_a_site": {"height_A": -1.01, "neighbours_A": {"N": [2.59, 2.6, 2.62], "Al": [2.61, 2.68, 2.69, 2.69, 2.82, 2.82, 2.83]}, "next_atom_beyond_those_A": 3.46, "Voronoi_volume_A3": 16.2, "from_the_nearest_Sc_site_A": 4.01}, "host_atoms_well_off_their_sites": 2, "over_the_lowest_form_eV": {"r²SCAN": 1.54}}, {"form": "G", "antisites": ["Sc on Al"], "atoms_between_sites": ["Al", "Al", "Sc"], "Sc_atom_farthest_off_a_site": {"height_A": -0.97, "neighbours_A": {"N": [2.16]}, "next_atom_beyond_those_A": 2.71, "Voronoi_volume_A3": 17.8, "from_the_nearest_Sc_site_A": 3.31, "Bader_charge_e": 1.38}, "host_atoms_well_off_their_sites": 2, "over_the_lowest_form_eV": {"r²SCAN": 1.71}}, {"form": "H", "atoms_between_sites": ["Al", "Al", "Al", "Sc", "Sc"], "Sc_atom_farthest_off_a_site": {"height_A": -0.97, "neighbours_A": {"N": [2.17]}, "next_atom_beyond_those_A": 2.7, "Voronoi_volume_A3": 17.7, "from_the_nearest_Sc_site_A": 3.32}, "host_atoms_well_off_their_sites": 2, "over_the_lowest_form_eV": {"r²SCAN": 1.76}}, {"form": "I", "atoms_between_sites": ["Al", "Al", "Al", "Sc", "Sc", "Sc"], "Sc_atom_farthest_off_a_site": {"height_A": -0.96, "neighbours_A": {"N": [2.17]}, "next_atom_beyond_those_A": 2.72, "Voronoi_volume_A3": 17.7, "from_the_nearest_Sc_site_A": 3.36}, "host_atoms_well_off_their_sites": 3, "over_the_lowest_form_eV": {"r²SCAN": 1.84}}, {"form": "J", "antisites": ["Sc on Al"], "atoms_between_sites": ["Al", "Al", "Sc", "Sc"], "Sc_atom_farthest_off_a_site": {"height_A": -1.18, "neighbours_A": {"N": [2.15]}, "next_atom_beyond_those_A": 2.75, "Voronoi_volume_A3": 20.9, "from_the_nearest_Sc_site_A": 3.08}, "host_atoms_well_off_their_sites": 5, "over_the_lowest_form_eV": {"r²SCAN": 1.88}}, {"form": "K", "atoms_between_sites": ["Al", "Al", "Al", "Sc", "Sc", "Sc"], "Sc_atom_farthest_off_a_site": {"height_A": -0.96, "neighbours_A": {"N": [2.18]}, "next_atom_beyond_those_A": 2.72, "Voronoi_volume_A3": 17.6, "from_the_nearest_Sc_site_A": 3.37}, "host_atoms_well_off_their_sites": 3, "over_the_lowest_form_eV": {"r²SCAN": 1.88}}, {"form": "L", "antisites": ["Sc on Al"], "atoms_between_sites": ["Al", "Al", "Al", "Sc"], "Sc_atom_farthest_off_a_site": {"height_A": -1.14, "neighbours_A": {"N": [2.14]}, "next_atom_beyond_those_A": 2.77, "Voronoi_volume_A3": 19.4, "from_the_nearest_Sc_site_A": 3.14}, "host_atoms_well_off_their_sites": 4, "over_the_lowest_form_eV": {"r²SCAN": 2.37}}], "main_hops": [{"hop": 1, "between_forms": ["E", "I"], "atoms_that_move_A": [["Al", 3.16], ["Sc", 1.94], ["Al", 1.07], ["Sc", 0.83], ["Al", 0.81]], "Al_at_the_top": {"height_A": -0.66, "neighbours_A": {"N": [2.18, 2.31]}, "next_atom_beyond_those_A": 2.71, "Voronoi_volume_A3": 18.4}, "top_over_its_two_ends_eV": {"r²SCAN": [1.82, 0.84]}, "top_over_the_lowest_form_eV": {"r²SCAN": 2.68}}, {"hop": 2, "between_forms": ["J", "L"], "atoms_that_move_A": [["Sc", 2.2]], "Sc_at_the_top": {"height_A": -0.97, "neighbours_A": {"N": [2.09]}, "next_atom_beyond_those_A": 2.67, "Voronoi_volume_A3": 20.4}, "top_over_its_two_ends_eV": {"r²SCAN": [0.82, 0.33]}, "top_over_the_lowest_form_eV": {"r²SCAN": 2.7}}, {"hop": 3, "between_forms": ["L", "C"], "atoms_that_move_A": [["Al", 3.12], ["Al", 1.72]], "Al_at_the_top": {"height_A": -0.68, "neighbours_A": {"N": [1.98]}, "next_atom_beyond_those_A": 2.44, "Voronoi_volume_A3": 18.6}, "top_over_its_two_ends_eV": {"r²SCAN": [0.33, 2.64]}, "top_over_the_lowest_form_eV": {"r²SCAN": 2.7}}, {"hop": 4, "between_forms": ["K", "A"], "atoms_that_move_A": [["Sc", 3.42], ["Al", 3.15], ["Al", 1.4], ["Sc", 1.08]], "Sc_at_the_top": {"height_A": -0.78, "neighbours_A": {"N": [2.15]}, "next_atom_beyond_those_A": 2.66, "Voronoi_volume_A3": 17.8}, "top_over_its_two_ends_eV": {"r²SCAN": [0.86, 2.74]}, "top_over_the_lowest_form_eV": {"r²SCAN": 2.74}}], "lowest_route_along_[10-1]": {"hops_in_a_repeat": 9, "repeat_A": {"[10-1]": 5.78, "[-12-1]": 10.01}, "highest_hop": 4, "migration_barrier_eV": {"r²SCAN": 2.74, "PBEsol": 2.72, "RPBE": 2.54}}, "lowest_route_along_[-12-1]": {"hops_in_a_repeat": 9, "repeat_A": {"[10-1]": 5.78, "[-12-1]": 10.01}, "highest_hop": 4, "migration_barrier_eV": {"r²SCAN": 2.74, "PBEsol": 2.72, "RPBE": 2.54}}}], "result": {"in the perfect crystal": {"migration_barrier_eV": {"r²SCAN": 0.8, "PBEsol": 0.82, "RPBE": 0.79}}, "along [10-1]": {"migration_barrier_eV": {"r²SCAN": 2.74, "PBEsol": 2.72, "RPBE": 2.54}}, "along [-12-1]": {"migration_barrier_eV": {"r²SCAN": 2.74, "PBEsol": 2.72, "RPBE": 2.54}}, "segregation_energy_eV_negative_if_bound": {"r²SCAN": -4.11, "PBEsol": -4.22, "RPBE": -3.69}, "easiest_top_over_the_lowest_state_in_the_perfect_crystal_eV": {"r²SCAN": -1.37, "PBEsol": -1.5, "RPBE": -1.15}, "easiest_direction_less_the_perfect_crystal_eV": {"r²SCAN": 1.94, "PBEsol": 1.9, "RPBE": 1.75}, "agreement": "The methods agree on the sign. In r²SCAN, PBEsol and RPBE the migration barrier is higher along the interface. They span 0.19 eV, or 10% of the largest.", "with_the_segregation_energy_counted": {"about": "That difference plus the segregation energy is the change in the activation energy of the flux that this defect carries, while it's dilute and in equilibrium with the perfect crystal. A strongly bound one soon fills its sites, and then gains less. Another defect may carry more.", "easiest_direction_less_the_perfect_crystal_eV": {"r²SCAN": -2.17, "PBEsol": -2.32, "RPBE": -1.93}, "agreement": "The methods agree on the sign. In r²SCAN, PBEsol and RPBE that flux has a lower activation energy along the interface. They span 0.39 eV, or 17% of the largest."}, "log10_rates": {"about": "The common logarithm of (kT/h) exp(−E/kT), per second, with that migration barrier as E. The prefactor is assumed, and entropies and correlation are left out, so it may be off by a few powers of ten. It's for a defect that is already there.", "at_100_C": {"easiest direction": {"r²SCAN": -24.1, "PBEsol": -23.8, "RPBE": -21.4, "spread": 2.7}, "perfect crystal": {"r²SCAN": 2.1, "PBEsol": 1.8, "RPBE": 2.2, "spread": 0.4}}, "at_400_C": {"easiest direction": {"r²SCAN": -7.4, "PBEsol": -7.2, "RPBE": -5.9, "spread": 1.5}, "perfect crystal": {"r²SCAN": 7.2, "PBEsol": 7.0, "RPBE": 7.2, "spread": 0.2}}}}, "structures": {"of": "the Sc interstitial, at the interface, relaxed in r²SCAN", "cell_A": [[11.5584, 0.0, 0.0], [-5.7792, 10.0099, 0.0], [0.4357, -1.8215, 26.6868]], "interface_at_z_A": 13.34, "symbols": "Al Al Al Al Al Al Al Al Al Al Al Al N N N N N N N N N N N N N Al Al Al Al Al Al Al Al Al Al Al Al Al Sc Sc Sc Sc Al Al Al Al Al Al Al Al Al Al Al Al Al Al Al Al Al Al Al Al Al Al Al Al Al Al Al Al Al Al Al Al Al Al Al Al Al Al Al Al Al Al Al Al Al Al Al Al Al Al Al Al Al Al Al Al Al Al Al Al N N N N N N N N N N N N N Al Al Al Al Al Al Al Al Al Al Al Al Al N N N N N N N N N N N N N Al Al Al Al Al Al Al Al Al Al Al Al Al N N N N N N N N N N N N N Al Al Al Al Al Al Al Al Al Al Al Al Al Al Al Al Al Al Al Al Al Al Sc Sc Sc Sc Sc Sc Sc Sc Sc Sc Sc Sc Sc Sc Sc Sc Sc Sc Sc Sc Sc Sc Sc Sc", "lowest_form_A": [[2.22, -0.42, 24.78], [-2.12, 7.07, 24.79], [10.94, -0.4, 24.85], [-0.71, 4.6, 24.86], [0.74, 2.11, 24.89], [7.99, 4.53, 24.89], [8.05, -0.42, 24.88], [3.72, 7.06, 24.82], [5.12, -0.43, 24.79], [5.08, 4.54, 24.82], [6.55, 2.02, 24.86], [2.21, 4.63, 24.82], [-2.54, 3.92, 21.59], [6.77, 6.24, 21.71], [5.93, 3.16, 21.63], [4.52, 8.52, 21.63], [3.68, 5.42, 21.63], [2.84, 2.34, 21.71], [8.09, 0.8, 21.59], [1.43, 7.7, 21.7], [0.59, 4.61, 21.64], [-0.29, 1.55, 21.59], [5.02, 0.04, 21.64], [-1.65, 6.96, 21.65], [1.9, -0.73, 21.65], [9.46, 2.09, 21.52], [7.25, 4.42, 22.26], [6.34, 1.36, 22.24], [4.95, 6.73, 22.24], [4.17, 3.67, 22.25], [3.24, 0.52, 22.24], [8.54, -0.99, 22.25], [1.92, 5.88, 22.25], [1.03, 2.83, 22.27], [0.09, -0.24, 22.24], [-0.34, 8.26, 22.24], [-1.17, 5.15, 22.24], [-3.41, 7.49, 22.24], [6.59, 7.03, 24.88], [9.44, 2.07, 24.97], [0.8, 7.12, 24.88], [3.61, 2.07, 24.88], [-1.12, 9.71, 0.53], [0.33, 7.22, 0.51], [-3.99, 9.72, 0.53], [1.77, 4.73, 0.53], [3.23, 2.2, 0.53], [-1.11, 4.73, 0.57], [4.69, 9.72, 0.51], [6.1, 7.19, 0.53], [1.81, 9.71, 0.53], [7.54, 4.69, 0.57], [9.03, 2.19, 0.56], [4.67, 4.69, 0.52], [1.79, 8.03, 2.9], [3.22, 5.53, 2.9], [-1.11, 8.03, 2.9], [4.67, 3.02, 2.9], [6.12, 0.52, 2.9], [1.78, 3.03, 2.9], [-4.01, 8.02, 2.9], [-2.56, 5.53, 2.92], [4.67, 8.02, 2.9], [-1.1, 3.02, 2.92], [0.34, 0.52, 2.9], [7.56, 3.02, 2.92], [4.67, 6.34, 5.26], [6.12, 3.84, 5.28], [1.79, 6.34, 5.26], [7.57, 1.34, 5.27], [3.23, 8.83, 5.25], [4.68, 1.34, 5.26], [-1.11, 6.34, 5.27], [0.33, 3.85, 5.27], [7.55, 6.33, 5.27], [1.78, 1.34, 5.25], [-2.56, 8.83, 5.25], [10.44, 1.34, 5.26], [7.57, 4.65, 7.68], [9.01, 2.18, 7.67], [4.68, 4.66, 7.63], [10.43, -0.33, 7.6], [6.1, 7.18, 7.64], [7.54, -0.37, 7.61], [1.8, 4.66, 7.64], [3.24, 2.15, 7.62], [-1.12, 4.66, 7.68], [4.65, -0.37, 7.59], [0.33, 7.15, 7.61], [1.77, -0.33, 7.6], [-1.09, 3.01, 10.09], [0.3, 0.53, 9.8], [7.69, 3.04, 10.14], [-4.12, 8.07, 9.96], [-2.56, 5.46, 10.14], [4.65, 8.08, 10.04], [4.7, 2.96, 9.88], [6.06, 0.24, 9.84], [1.9, 3.03, 9.94], [1.75, 7.95, 10.04], [3.27, 5.49, 10.03], [-1.16, 7.9, 9.83], [9.46, 2.1, 14.25], [7.24, 4.45, 14.27], [6.35, 1.36, 14.34], [5.01, 6.72, 14.34], [4.07, 3.66, 14.4], [3.23, 0.58, 14.57], [8.59, -0.96, 14.36], [1.89, 5.97, 14.34], [1.01, 2.87, 14.3], [0.14, -0.25, 14.42], [-0.28, 8.32, 14.4], [-1.2, 5.21, 14.25], [-3.43, 7.54, 14.27], [-2.53, 3.91, 14.77], [6.81, 6.25, 14.82], [5.88, 3.16, 14.84], [4.57, 8.51, 14.89], [3.66, 5.46, 14.89], [2.77, 2.39, 14.94], [8.12, 0.84, 14.85], [1.47, 7.77, 14.89], [0.57, 4.67, 14.81], [-0.32, 1.57, 14.85], [5.05, 0.08, 14.93], [-1.64, 7.03, 14.82], [1.9, -0.73, 14.94], [-2.54, 3.9, 16.73], [6.8, 6.23, 16.73], [5.91, 3.16, 16.75], [4.56, 8.51, 16.79], [3.68, 5.46, 16.79], [2.78, 2.38, 16.82], [8.14, 0.84, 16.78], [1.46, 7.75, 16.78], [0.56, 4.67, 16.73], [-0.33, 1.6, 16.78], [5.03, 0.06, 16.82], [-1.66, 6.98, 16.74], [1.91, -0.74, 16.83], [9.46, 2.12, 17.32], [7.24, 4.44, 17.27], [6.35, 1.36, 17.29], [5.02, 6.72, 17.31], [4.13, 3.66, 17.3], [3.24, 0.57, 17.31], [8.56, -0.99, 17.3], [1.89, 5.95, 17.3], [1.01, 2.89, 17.31], [0.12, -0.22, 17.29], [-0.32, 8.26, 17.3], [-1.2, 5.19, 17.26], [-3.42, 7.48, 17.32], [9.46, 2.1, 19.32], [7.23, 4.45, 19.18], [6.33, 1.35, 19.19], [5.02, 6.72, 19.21], [4.14, 3.64, 19.21], [3.23, 0.56, 19.22], [8.54, -1.01, 19.2], [1.89, 5.94, 19.21], [1.04, 2.87, 19.2], [0.13, -0.24, 19.19], [-0.32, 8.26, 19.21], [-1.19, 5.19, 19.17], [-3.43, 7.47, 19.22], [-2.56, 4.0, 19.69], [6.78, 6.23, 19.78], [5.91, 3.15, 19.74], [4.55, 8.51, 19.74], [3.68, 5.43, 19.74], [2.83, 2.36, 19.77], [8.05, 0.75, 19.68], [1.44, 7.71, 19.77], [0.58, 4.65, 19.75], [-0.22, 1.55, 19.69], [5.01, 0.05, 19.74], [-1.65, 6.98, 19.75], [1.91, -0.73, 19.74], [3.01, 8.89, 12.4], [6.78, 4.45, 12.42], [4.76, 6.6, 12.39], [-1.04, 5.7, 12.38], [-2.98, 7.69, 12.34], [3.29, 0.62, 12.71], [0.9, 2.42, 12.36], [9.76, 1.68, 12.37], [1.9, 6.23, 12.4], [-2.58, 7.22, 0.57], [0.36, 2.23, 0.57], [3.23, 7.21, 0.56], [6.12, 2.17, 0.57], [0.34, 5.54, 2.9], [3.23, 0.52, 2.9], [6.1, 5.52, 2.9], [9.01, 0.51, 2.89], [3.22, 3.84, 5.27], [0.34, 8.84, 5.25], [9.0, 3.84, 5.31], [6.11, 8.84, 5.26], [6.15, 2.15, 7.63], [3.23, 7.16, 7.64], [0.34, 2.2, 7.6], [-2.6, 7.13, 7.61], [8.91, 0.49, 9.99], [6.11, 5.54, 10.01], [3.22, 0.45, 10.06], [0.39, 5.44, 10.02], [3.7, 3.73, 12.32], [-0.1, 8.53, 12.29], [0.26, -0.55, 12.31], [6.13, 1.63, 12.23]], "top_of_the_easiest_route_A": [[2.22, -0.42, 24.78], [-2.12, 7.07, 24.79], [10.94, -0.4, 24.85], [-0.71, 4.6, 24.86], [0.74, 2.11, 24.89], [7.99, 4.53, 24.89], [8.05, -0.42, 24.88], [3.72, 7.06, 24.82], [5.12, -0.43, 24.79], [5.08, 4.54, 24.82], [6.55, 2.02, 24.86], [2.21, 4.63, 24.82], [-2.54, 3.92, 21.59], [6.77, 6.24, 21.71], [5.93, 3.16, 21.63], [4.52, 8.52, 21.63], [3.68, 5.42, 21.63], [2.84, 2.34, 21.71], [8.09, 0.8, 21.59], [1.43, 7.7, 21.7], [0.59, 4.61, 21.64], [-0.29, 1.55, 21.59], [5.02, 0.04, 21.64], [-1.65, 6.96, 21.65], [1.9, -0.73, 21.65], [9.46, 2.09, 21.52], [7.25, 4.42, 22.26], [6.34, 1.36, 22.24], [4.95, 6.73, 22.24], [4.17, 3.67, 22.25], [3.24, 0.52, 22.24], [8.54, -0.99, 22.25], [1.92, 5.88, 22.25], [1.03, 2.83, 22.27], [0.09, -0.24, 22.24], [-0.34, 8.26, 22.24], [-1.17, 5.15, 22.24], [-3.41, 7.49, 22.24], [6.59, 7.03, 24.88], [9.44, 2.07, 24.97], [0.8, 7.12, 24.88], [3.61, 2.07, 24.88], [-1.11, 9.72, 0.53], [0.33, 7.22, 0.52], [-3.98, 9.73, 0.53], [1.78, 4.73, 0.54], [3.24, 2.2, 0.53], [-1.1, 4.73, 0.57], [4.69, 9.72, 0.52], [6.11, 7.19, 0.53], [1.82, 9.72, 0.53], [7.55, 4.7, 0.57], [9.04, 2.2, 0.56], [4.68, 4.7, 0.52], [1.8, 8.04, 2.91], [3.23, 5.53, 2.91], [-1.1, 8.04, 2.91], [4.68, 3.02, 2.91], [6.13, 0.52, 2.91], [1.79, 3.04, 2.91], [-3.99, 8.03, 2.91], [-2.55, 5.54, 2.93], [4.68, 8.03, 2.9], [-1.09, 3.03, 2.93], [0.35, 0.53, 2.91], [7.57, 3.02, 2.93], [4.68, 6.35, 5.26], [6.12, 3.85, 5.27], [1.79, 6.35, 5.28], [7.57, 1.35, 5.27], [3.24, 8.85, 5.26], [4.68, 1.35, 5.27], [-1.09, 6.36, 5.28], [0.35, 3.85, 5.29], [7.57, 6.35, 5.27], [1.79, 1.35, 5.28], [-2.53, 8.85, 5.27], [10.46, 1.35, 5.28], [7.59, 4.67, 7.66], [9.01, 2.19, 7.63], [4.68, 4.68, 7.6], [10.48, -0.34, 7.61], [6.13, 7.19, 7.62], [7.56, -0.35, 7.62], [1.82, 4.65, 7.66], [3.25, 2.14, 7.65], [-1.1, 4.67, 7.68], [4.68, -0.35, 7.65], [0.35, 7.15, 7.63], [1.84, -0.31, 7.62], [-1.25, 3.02, 10.09], [0.43, 0.42, 9.86], [7.52, 3.06, 10.0], [-4.02, 8.07, 9.95], [-2.55, 5.46, 10.16], [4.69, 8.03, 10.04], [4.7, 3.04, 9.88], [6.17, 0.41, 10.01], [1.92, 2.94, 10.02], [1.76, 7.96, 10.04], [3.26, 5.48, 9.99], [-1.07, 7.93, 9.88], [9.37, 2.1, 14.42], [7.22, 4.38, 14.18], [6.37, 1.33, 14.22], [5.02, 6.72, 14.32], [4.06, 3.64, 14.38], [3.24, 0.58, 14.5], [8.59, -0.96, 14.38], [1.88, 5.97, 14.37], [0.98, 2.92, 14.29], [0.15, -0.25, 14.38], [-0.29, 8.32, 14.39], [-1.22, 5.2, 14.31], [-3.45, 7.54, 14.18], [-2.55, 3.92, 14.86], [6.81, 6.22, 14.76], [5.86, 3.12, 14.82], [4.58, 8.51, 14.89], [3.66, 5.45, 14.88], [2.76, 2.32, 14.88], [8.1, 0.77, 14.97], [1.47, 7.76, 14.9], [0.56, 4.69, 14.88], [-0.35, 1.57, 14.8], [4.98, 0.08, 14.89], [-1.64, 7.04, 14.81], [1.95, -0.68, 14.89], [-2.56, 3.92, 16.78], [6.8, 6.21, 16.69], [5.9, 3.13, 16.73], [4.56, 8.5, 16.79], [3.68, 5.45, 16.78], [2.76, 2.38, 16.79], [8.11, 0.81, 16.85], [1.46, 7.74, 16.79], [0.56, 4.68, 16.77], [-0.33, 1.59, 16.77], [5.04, 0.07, 16.79], [-1.67, 7.0, 16.73], [1.9, -0.75, 16.79], [9.46, 2.11, 17.31], [7.21, 4.43, 17.28], [6.32, 1.35, 17.32], [5.03, 6.71, 17.29], [4.11, 3.64, 17.28], [3.23, 0.57, 17.26], [8.57, -1.02, 17.33], [1.9, 5.95, 17.31], [1.01, 2.88, 17.3], [0.13, -0.23, 17.27], [-0.32, 8.27, 17.29], [-1.21, 5.21, 17.28], [-3.44, 7.48, 17.3], [9.46, 2.1, 19.32], [7.21, 4.45, 19.18], [6.32, 1.35, 19.21], [5.02, 6.72, 19.2], [4.13, 3.64, 19.19], [3.23, 0.56, 19.19], [8.55, -1.02, 19.22], [1.9, 5.94, 19.21], [1.04, 2.86, 19.2], [0.12, -0.24, 19.18], [-0.32, 8.26, 19.2], [-1.19, 5.2, 19.18], [-3.44, 7.47, 19.21], [-2.57, 4.0, 19.68], [6.77, 6.23, 19.78], [5.9, 3.15, 19.75], [4.56, 8.51, 19.74], [3.68, 5.43, 19.73], [2.82, 2.35, 19.76], [8.05, 0.75, 19.68], [1.43, 7.71, 19.77], [0.58, 4.65, 19.75], [-0.22, 1.55, 19.68], [4.99, 0.04, 19.74], [-1.65, 6.98, 19.75], [1.91, -0.73, 19.73], [3.09, 8.88, 12.41], [6.52, 4.29, 12.31], [4.67, 6.49, 12.38], [-0.99, 5.61, 12.42], [-2.89, 7.44, 12.27], [5.54, 1.65, 12.28], [0.7, 3.09, 12.37], [10.67, 1.17, 11.89], [1.9, 6.23, 12.42], [-2.58, 7.22, 0.57], [0.37, 2.23, 0.57], [3.24, 7.21, 0.57], [6.13, 2.17, 0.57], [0.35, 5.54, 2.91], [3.24, 0.53, 2.9], [6.12, 5.53, 2.9], [9.03, 0.52, 2.9], [3.22, 3.85, 5.28], [0.36, 8.86, 5.27], [9.02, 3.86, 5.3], [6.13, 8.85, 5.27], [6.14, 2.16, 7.63], [3.25, 7.18, 7.65], [0.33, 2.19, 7.66], [-2.55, 7.15, 7.64], [8.99, 0.46, 9.91], [6.11, 5.6, 9.96], [3.35, 0.47, 10.22], [0.41, 5.39, 10.06], [3.59, 3.79, 12.31], [0.03, 8.57, 12.32], [0.43, -1.07, 12.36], [8.28, 2.12, 12.56]]}, "notes_on_the_results": {"doubts": ["For the Sc interstitial, at the interface: its lowest form has an atom on another element's site, and might come apart.", "For the Sc interstitial, at the interface: its route along [10-1] passes a form with an atom on another element's site, and such routes weren't sought systematically.", "For the Sc interstitial, at the interface: its route along [-12-1] passes a form with an atom on another element's site, and such routes weren't sought systematically.", "For the Sc interstitial, at the interface: its highest hop along [10-1] moves 4 atoms at once, by 9.1 Å in all, in a cell only 11.6 Å wide, so its barrier may depend on that width.", "For the Sc interstitial, at the interface: its highest hop along [-12-1] moves 4 atoms at once, by 9.1 Å in all, in a cell only 11.6 Å wide, so its barrier may depend on that width.", "For the Sc interstitial, in the perfect crystal: its lowest form has an atom on another element's site, and might come apart.", "For the Sc interstitial, in the perfect crystal: its route in any direction passes a form with an atom on another element's site, and such routes weren't sought systematically."]}, "run_times": ["search for forms and paths on the learned potential PET-MAD (213 atoms): 16,382 s on 16 vCPUs (AMD EPYC).", "r²SCAN relaxations of forms, paths and saddles in the DFT code, 51 runs (109 to 213 atoms): 108 to 6,080 s each on 8 vCPUs (AMD EPYC, AMD EPYC 9755, Intel Xeon, Intel Xeon 6975P-C, Intel Xeon Platinum 8259CL).", "search for forms and paths on the learned potential PET-MAD, 17 runs (109 to 213 atoms): 2 to 2,661 s each on 8 vCPUs (AMD EPYC, Intel Xeon).", "r²SCAN single point, with a search for lower electronic states, in the DFT code, 17 runs (212 to 213 atoms): 37 to 64 s each on one H100.", "PBEsol stresses of the perfect crystal, for its lattice, in the DFT code (4 atoms): 5 s on 16 vCPUs (AMD EPYC).", "PBEsol single point, with a search for lower electronic states, in the DFT code, 5 runs (212 to 213 atoms): 24 to 36 s each on one H100.", "RPBE stresses of the perfect crystal, for its lattice, in the DFT code (4 atoms): 5 s on 16 vCPUs (AMD EPYC).", "RPBE single point, with a search for lower electronic states, in the DFT code, 5 runs (212 to 213 atoms): 24 to 40 s each on one H100.", "r²SCAN single point, with a search for lower electronic states, in the DFT code, 11 runs (108 to 109 atoms): 396 to 2,629 s each on 8 vCPUs (AMD EPYC, Intel Xeon).", "PBEsol single point, with a search for lower electronic states, in the DFT code, 3 runs (108 to 109 atoms): 115 to 706 s each on 8 vCPUs (AMD EPYC, Intel Xeon).", "RPBE single point, with a search for lower electronic states, in the DFT code, 3 runs (108 to 109 atoms): 118 to 187 s each on 8 vCPUs (AMD EPYC)."]}